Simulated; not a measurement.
{"film": "amorphous In–Ga oxide (In:Ga = 2:1)", "defect": "an oxygen vacancy", "series": "Oxygen vacancies in amorphous In–Ga oxide (In:Ga = 2:1), from site to site", "method": "Plane-wave PAW DFT in our DFT code, at the one k-point (¼, ¼, ¼) and at the film's own fixed lattice. r²SCAN found the structures, with the middle of a smooth cutoff at 330 eV in the searches and then at 540 eV. HSE06, DD-PBE0 and HISS are single points at those structures, at 510 eV. DD-PBE0 has 1/ε∞ = 0.259 of exact exchange, by the film's calculated ε∞, and HISS is a double range-separated hybrid. An even number of electrons was relaxed without spin, and then tested for a lower magnetic state in r²SCAN, but in the hybrids only at saddles with a narrow gap. \"HSE06, relaxed\" is no single point, but has each structure converged again in HSE06. At each charge DFT relaxed starting structures about the site, and for a full shell that stayed there a learned potential proposed more. The lowest form at the site was taken, which needn't be the lowest in the cell. Where hops were searched, it then settled, step by step, into any lower minimum that it reaches with its electrons kept, either over less than 0.2 eV or, if that minimum is no hop away, by a way no higher than its lowest hop. Values are for the settled form unless they say otherwise. A vacancy lies at that O site of the perfect film which is left over when all O are matched to those by the least movement, so it can move while trapped electrons stay on some of the same metals. An ionised one often settles at another site, and its main level then includes that move. Annealing, which wasn't done, would let an ionised one find lower sites and the glass close up further about it, and so raise its levels. A hop moves an O or H by over 1.5 Å to another site, or changes what an H is bonded to. It keeps any trapped electrons at every minimum and saddle on its way, and in r²SCAN has a barrier back of at least 0.15 eV. Its barrier is r²SCAN's highest saddle over the start, with no zero-point energy or correction for images. Where it has several, those within 0.1 eV of that one were tested too, and some lower ones, as where its prefactor is large. Its rate adds the waiting time over any of them that lengthens the wait by a quarter or more in some method. An untested one may still be the slowest. A rate is along that one way, and counts no time in any minimum but the start. A hop's end may fall further. A single hop may be undone, so these aren't the activation energies of diffusion. Climbing-image nudged elastic bands (NEBs) ran towards the likeliest neighbouring minima. A saddle was sought at each hump, and any that converged was relaxed down both sides, until saddles, or NEBs with no hump, joined the two ends, or a few rounds had run. The lowest hops found are given, with each sort of end in turn. Rates are from harmonic transition-state theory with quantum modes and no thermal expansion, times Skodje and Truhlar's tunnelling factor for a parabolic barrier. A prefactor is one saddle's rate divided by exp(−barrier/kT), so it includes the zero-point energy, which the barrier leaves out. Every method's rate has r²SCAN's prefactor, in which any other mode within 15 cm⁻¹ of zero counts as 15. The modes are the whole cell's, at the lower cutoff. Structures and charges are r²SCAN's. In, Ga and Zn count as bonded to O within 2.65, 2.35 and 2.5 Å, and to H within 2.45, 2.2 and 2.25. A bond to O is broken or made if it passes that by 0.15 Å on both sides. Coordinates are in Å from the O, the vacant site, the H or the middle of two H.", "film's_making": "The film is modelled by 8 cubic, periodic and stoichiometric cells of 180 atoms, with no surface and no hydrogen of their own. A learned potential cooled each from a melt, at 10 K/ps from 1,900 to 700 K, at no pressure. r²SCAN relaxed the cells to zero pressure, though a cube keeps a shear stress of about 1 GPa, and aged them: it put a vacancy (neutral, and +2) or a proton at each O, or a hydride beside each metal atom, relaxed, undid that and relaxed again, and kept any form that was over 0.04 eV lower with no O–O or metal–metal bond. A wider search can still find lower ones. A sputtered or ALD film isn't made so, and its structure may differ.", "known_errors": "At 34 sites r²SCAN's search was repeated with twice the effort and another seed. Of their 50 lowest barriers, 37 stayed within 0.05 eV. The rest moved by a median of 24%, and three several-fold, mostly as the defect began in another form. At the full cutoff and with opposite finite differences, 12 hops' r²SCAN prefactors moved by 0.08 of a decade (root mean square; 20%), but the harmonic approximation itself wasn't tested. Converged again in cells eight times as large, in r²SCAN at the lower cutoff, 61 barriers moved by 0.10 eV (root mean square; 12% of their mean), and most where the defect rearranges the film widely. Nine more had saddles whose filled level lay over r²SCAN's conduction edge or within 0.3 eV of it, and at least four of those ionised. Even with their electrons kept at the defect, the nine fell by 25% on average (17% in HSE06 at those structures), and two by over 75%. At the same structures, 31 r²SCAN barriers differed in VASP by 0.05 eV (root mean square; 6%). Against the RPA at the same structures, 36 barriers of defects with H were on average 12% lower in r²SCAN, and 7 to 8% in HSE06 and DD-PBE0, while HISS's scattered by 12%. For 24 of bare vacancies, the root mean square difference was 5% in HSE06 and DD-PBE0, 10% in r²SCAN and 14% in HISS. ", "lab_check": "We found no measured barrier or rate that is known to be this defect's, so these values are unchecked. Models of films' anneals and transistors' drift that were built on like calculations have missed their tests against measurements.", "cell": {"atoms": "In48 Ga24 O108", "side_Å": 13.28, "film's_density_g/cm³": 6.44}, "site": "cell 6, site 115 (In3), an O that was chosen at random, apart from its cell's others", "charges": [{"charge": "+2", "start": {"vacant_O_site_in_the_perfect_film,_which_isn't_the_chosen_one": {"its_metals_(and_how_many_O_each_has)": "Ga at 1.94 Å (5 O), In at 2.20 Å (6 O), In at 2.26 Å (5 O), In at 2.32 Å (6 O)", "Bader_charge_e": -1.29, "electron's_potential_energy_over_the_mean_at_O_eV": 0.07}}, "search": "22 relaxations at neighbouring places, 59 NEBs and 63 saddles, after pooling with another search in this cell", "hops": [{"hop": "the vacancy moves", "saddles_on_the_way": 4, "film's_change": {"furthest_move": "O by 1.87 Å", "move_over_0.5_Å": "7 O and 1 In", "bonds_broken": "2 In–O and 3 Ga–O", "bonds_made": "5 In–O and 1 Ga–O"}, "saddle": {"its_unstable_mode_moves_most": "O", "moving_O's_metals": "Ga at 1.79 Å (4 O), In at 1.99 Å (4 O)", "atoms_within_3.5_Å_of_the_moving_O_xyz": "O 0.00 0.00 0.00; Ga -1.02 -0.75 -1.27; In -0.54 0.00 1.91; O 0.59 -1.50 -1.95; Ga 1.53 -2.09 -0.46; O -2.60 0.38 -1.31; O 1.32 -0.06 2.76; O 2.88 -1.09 0.31; O -0.89 1.89 2.46; In -0.90 2.87 -1.22; O -2.13 -2.27 -1.26; O 0.47 -3.34 0.49; O -0.84 1.65 -2.86; O -1.88 -1.47 2.44; O 0.65 3.39 -0.03", "imaginary_wavenumber_cm⁻¹": 128}, "end": {"metals_about_the_emptied_site": "InGa2"}, "end_over_the_start_eV": {"r²SCAN": 0.02, "HSE06": 0.18, "DD-PBE0": 0.2, "HISS": 0.36}, "barrier_eV": {"r²SCAN": 0.41, "HSE06": 0.48, "DD-PBE0": 0.49, "HISS": 0.56}, "barrier's_range_across_methods": {"eV": 0.14, "percent_of_their_mean": 29}, "repeats": [{"method": "r²SCAN in VASP 6.6.1, with its usual PAW potentials (In_d, Ga_d, Zn, O and H), at 600 eV and at the same k-point and structures. Where a filled level lies within 0.5 eV of the conduction edge, the lower of a singlet and a triplet is taken. A charged cell's PBEsol start warns of BRMIX, as it begins from neutral atoms.", "barrier_eV": 0.45}], "zero-point_change_eV": -0.02, "rates": {"100 °C": {"prefactor_THz": 0.62, "log10_of_the_rate_per_second": {"r²SCAN": 6.2, "HSE06": 5.3, "DD-PBE0": 5.2, "HISS": 4.2}, "range_in_decades": 1.9}, "250 °C": {"prefactor_THz": 0.58, "log10_of_the_rate_per_second": {"r²SCAN": 7.8, "HSE06": 7.1, "DD-PBE0": 7.1, "HISS": 6.4}, "range_in_decades": 1.4}, "400 °C": {"prefactor_THz": 0.57, "log10_of_the_rate_per_second": {"r²SCAN": 8.6, "HSE06": 8.1, "DD-PBE0": 8.1, "HISS": 7.6}, "range_in_decades": 1.1}}}, {"hop": "the vacancy moves", "saddles_on_the_way": 6, "at_the_highest": "a rearrangement on the way", "film's_change": {"furthest_move": "O by 2.08 Å", "move_over_0.5_Å": "3 O, 1 In and 1 Ga", "bonds_broken": "2 In–O and 2 Ga–O", "bonds_made": "4 In–O and 1 Ga–O"}, "saddle": {"its_unstable_mode_moves_most": "Ga", "moving_O's_metals": "In at 2.09 Å (5 O), In at 2.38 Å (5 O), In at 2.43 Å (6 O)", "atoms_within_3.5_Å_of_the_moving_O_xyz": "O 0.00 0.00 0.00; In 0.94 -0.56 -1.78; In -1.33 -1.93 0.39; Ga 0.82 2.26 -0.13; In 0.77 -0.05 2.31; O -0.01 -1.93 2.02; O 1.24 1.94 1.79; O 2.32 1.47 -1.13; O -0.88 2.82 0.42; O -0.35 -2.18 -2.18; O 2.80 -1.31 -1.44; O -3.03 -1.53 -0.67", "imaginary_wavenumber_cm⁻¹": 128}, "end": {"metals_about_the_emptied_site": "In4"}, "end_over_the_start_eV": {"r²SCAN": 0.3, "HSE06": 0.22, "DD-PBE0": 0.22, "HISS": 0.12}, "barrier_eV": {"r²SCAN": 0.99, "HSE06": 1.16, "DD-PBE0": 1.18, "HISS": 1.38}, "barrier's_range_across_methods": {"eV": 0.39, "percent_of_their_mean": 33}, "zero-point_change_eV": -0.06, "rates": {"100 °C": {"prefactor_THz": 9.7, "log10_of_the_rate_per_second": {"r²SCAN": -0.4, "HSE06": -2.7, "DD-PBE0": -2.9, "HISS": -5.6}, "range_in_decades": 5.2}, "250 °C": {"prefactor_THz": 7.8, "log10_of_the_rate_per_second": {"r²SCAN": 3.3, "HSE06": 1.7, "DD-PBE0": 1.5, "HISS": -0.4}, "range_in_decades": 3.7}, "400 °C": {"prefactor_THz": 7.1, "log10_of_the_rate_per_second": {"r²SCAN": 5.4, "HSE06": 4.2, "DD-PBE0": 4.0, "HISS": 2.5}, "range_in_decades": 2.9}}, "notes": ["At the end, relaxing in HSE06 led to another structure, with a move of 1.1 Å, so that has no value."]}, {"hop": "the vacancy moves", "saddles_on_the_way": 4, "at_the_highest": "a rearrangement on the way", "film's_change": {"furthest_move": "O by 2.22 Å", "move_over_0.5_Å": "8 O, 4 In and 2 Ga", "bonds_broken": "5 In–O and 3 Ga–O", "bonds_made": "6 In–O"}, "saddle": {"its_unstable_mode_moves_most": "O", "moving_O's_metals": "Ga at 1.99 Å (5 O), In at 2.07 Å (5 O), In at 2.27 Å (6 O)", "atoms_within_3.5_Å_of_the_moving_O_xyz": "O 0.00 0.00 0.00; Ga -1.73 0.25 -0.95; In 1.20 -1.50 0.78; In -0.10 1.81 1.36; O -1.93 1.68 0.23; Ga 0.58 -0.18 -2.68; O -2.35 -1.44 -0.57; O -1.19 0.12 -2.74; O 2.85 -0.31 1.12; O 1.14 2.92 0.09; In -2.07 -1.92 1.38; O -0.35 -2.94 1.15; O 1.11 1.69 -2.55; O 0.22 -2.25 -2.56; O 1.81 1.69 2.42", "imaginary_wavenumber_cm⁻¹": 83}, "end": {"metals_about_the_emptied_site": "In3Ga"}, "end_over_the_start_eV": {"r²SCAN": 0.86, "HSE06": 0.88, "DD-PBE0": 0.88, "HISS": 0.88}, "barrier_eV": {"r²SCAN": 1.2, "HSE06": 1.25, "DD-PBE0": 1.26, "HISS": 1.31}, "barrier's_range_across_methods": {"eV": 0.11, "percent_of_their_mean": 9}, "zero-point_change_eV": 0.03, "rates": {"100 °C": {"prefactor_THz": 0.07, "log10_of_the_rate_per_second": {"r²SCAN": -5.4, "HSE06": -6.1, "DD-PBE0": -6.2, "HISS": -6.9}, "range_in_decades": 1.5}, "250 °C": {"prefactor_THz": 0.081, "log10_of_the_rate_per_second": {"r²SCAN": -0.7, "HSE06": -1.2, "DD-PBE0": -1.3, "HISS": -1.8}, "range_in_decades": 1.1}, "400 °C": {"prefactor_THz": 0.086, "log10_of_the_rate_per_second": {"r²SCAN": 1.9, "HSE06": 1.5, "DD-PBE0": 1.5, "HISS": 1.1}, "range_in_decades": 0.8}}}], "notes": ["At the start, relaxing in HSE06 led to another structure, with a move of 0.6 Å, so that has no value."]}, {"charge": "0", "start": {"vacant_O_site_in_the_perfect_film": {"its_metals_(and_how_many_O_each_has)": "In at 2.07 Å (5 O), In at 2.08 Å (5 O), In at 2.11 Å (6 O)", "Bader_charge_e": -1.25, "electron's_potential_energy_over_the_mean_at_O_eV": 0.12}, "trapped_electrons": {"of_the_highest_filled_level": "In with 4 O has 21% (and gains 0.72 e), In with 4 O has 10% (and gains 0.32 e)", "closest_of_those_metals": "In–In at 2.99 Å, against 3.45 in the perfect film"}}, "search": "15 relaxations at neighbouring places, 15 NEBs and 17 saddles", "ionising": "It can give electrons to the conduction band. In r²SCAN the lowest such way found has its top 0.29 eV over the start. That is only an upper bound, and has no rate, since the band lies well over its true edge at this k-point. That way is lower than any hop that was found at this charge, so in r²SCAN it would probably ionise first.", "hops": [{"hop": "the vacancy moves", "saddles_on_the_way": 1, "film's_change": {"furthest_move": "O by 3.71 Å", "move_over_0.5_Å": "2 O and 1 In", "bonds_broken": "4 In–O and 1 Ga–O", "bonds_made": "3 In–O and 1 Ga–O"}, "saddle": {"its_unstable_mode_moves_most": "O", "moving_O's_metals": "In at 2.05 Å (5 O), In at 2.33 Å (5 O), In at 2.39 Å (7 O), In at 2.56 Å (6 O)", "atoms_within_3.5_Å_of_the_moving_O_xyz": "O 0.00 0.00 0.00; In -1.65 -0.85 0.88; In 0.25 -1.90 -1.33; In 1.93 1.23 -0.69; O 2.08 -1.05 -0.74; In 1.69 -1.25 1.45; O -0.12 -2.45 0.88; O 0.29 2.59 0.25; In -1.17 2.11 -1.21; O -2.48 1.08 0.13; O 2.15 0.99 1.50; O 0.66 1.52 -2.36; Ga 0.65 2.03 2.05", "imaginary_wavenumber_cm⁻¹": 161}, "end": {"trapped_electrons": {"of_the_highest_filled_level": "In with 4 O has 21% (and gains 0.67 e), In with 5 O has 10% (and gains 0.29 e), Ga with 5 O has 5% (and gains 0.13 e)", "closest_of_those_metals": "In–In at 2.91 Å, against 3.26 in the perfect film"}, "metals_about_the_emptied_site": "In3Ga"}, "end_over_the_start_eV": {"r²SCAN": 0.54, "HSE06": 0.48, "DD-PBE0": 0.49, "HISS": 0.49, "HSE06, relaxed": 0.43}, "barrier_eV": {"r²SCAN": 2.6, "HSE06": 2.66, "DD-PBE0": 2.67, "HISS": 2.82, "HSE06, relaxed": 2.62}, "barrier's_range_across_methods": {"eV": 0.22, "percent_of_their_mean": 8}, "repeats": [{"method": "r²SCAN in VASP 6.6.1, with its usual PAW potentials (In_d, Ga_d, Zn, O and H), at 600 eV and at the same k-point and structures. Where a filled level lies within 0.5 eV of the conduction edge, the lower of a singlet and a triplet is taken. A charged cell's PBEsol start warns of BRMIX, as it begins from neutral atoms.", "barrier_eV": 2.66}], "zero-point_change_eV": -0.01, "rates": {"100 °C": {"prefactor_THz": 53.0, "log10_of_the_rate_per_second": {"r²SCAN": -21.4, "HSE06": -22.2, "DD-PBE0": -22.4, "HISS": -24.3, "HSE06, relaxed": -21.7}, "range_in_decades": 2.9}, "250 °C": {"prefactor_THz": 56.0, "log10_of_the_rate_per_second": {"r²SCAN": -11.3, "HSE06": -11.9, "DD-PBE0": -12.0, "HISS": -13.4, "HSE06, relaxed": -11.5}, "range_in_decades": 2.1}, "400 °C": {"prefactor_THz": 57.0, "log10_of_the_rate_per_second": {"r²SCAN": -5.7, "HSE06": -6.2, "DD-PBE0": -6.3, "HISS": -7.4, "HSE06, relaxed": -5.9}, "range_in_decades": 1.6}}}]}], "note_on_the_runs": "A run of rough relaxations has up to four, with the time of all and the steps of the longest.", "run_times": ["rough r²SCAN relaxations of a search, in our DFT code, 12 runs (179 atoms): 91 to 734 s each on 8 vCPUs (AMD EPYC).", "rough r²SCAN bands, with their saddles and descents, in our DFT code, 74 runs (179 atoms): 125 to 2,343 s each on 8 vCPUs (AMD EPYC, AMD EPYC 9755, Intel Xeon).", "a rough r²SCAN saddle and its descents, in our DFT code, 2 runs (179 atoms): 450 to 545 s each on 4 vCPUs (AMD EPYC 9755).", "r²SCAN saddle search and single point, in our DFT code, 5 runs (179 atoms): 205 to 506 s each on 8 vCPUs (AMD EPYC).", "single points in HSE06, DD-PBE0, HISS, with the search for lower states, in our DFT code, 8 runs (179 atoms): 37 to 93 s each on one H200.", "HSE06 saddle search and single point, in our DFT code, 4 runs (179 atoms): 28 to 39 s each on one H200.", "r²SCAN relaxation and single point, in our DFT code, 4 runs (179 atoms): 174 to 291 s each on 8 vCPUs (AMD EPYC).", "HSE06 relaxation and single point, in our DFT code, 4 runs (179 atoms): 21 to 26 s each on one H200.", "the whole cell's rough r²SCAN force constants, by finite differences, in our DFT code, 2 runs (179 atoms): 215 to 222 s each on one H100.", "the whole cell's rough r²SCAN force constants, by finite differences, in our DFT code, 5 runs (179 atoms): 179 to 190 s each on one H200.", "single points in r²SCAN, HSE06, DD-PBE0, HISS, with the search for lower states, in our DFT code, 2 runs (179 atoms): 44 to 54 s each on one H100."]}